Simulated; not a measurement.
{"formula": "Ag15Nb2V3S20", "space_group": "P-42m", "property": "orbital make-up of the electronic states", "method": {"name": "r²SCAN+rVV10, with Löwdin's projections of the states", "program": "our DFT code", "known_error": "In our tests on 61 crystals, our DFT code and VASP agreed within 0.05 eV on a centre and 1 point on a share nine times in ten, but another choice of orbitals often changes a share by 10 to 60% of itself, and typically moves a centre by 0.1 eV, or by 0.3 for an early metal's d and 0.7 for a metal's p."}, "notes": ["Our DFT code projects the states on free atoms' orbitals, made orthogonal by Löwdin's method, and our own script averages over energy, so counts and shares are approximate.", "A shell's centre is the mean energy of the middle 80% of its filled states, over all its element's atoms, and its marks are the means around their 10% and 90% points. Its count includes its share of the bonds, so a formally empty shell has one too.", "The shares of the highest filled and the lowest empty state are means over any states that are degenerate with them. Those within 0.3 eV can differ, since a flatter band nearby can outweigh that state.", "The rest of the states lies in shells that aren't named, such as most elements' outer s, or in no orbital, as between the atoms. Most metals' empty p shells aren't projected on, so their neighbours' counts and shares take in part of that weight.", "The remaining notes are on the crystal's structure and ground state.", "r²SCAN+rVV10 puts Cu's and Ag's filled d levels too high, so such a compound's gap is typically 0.6 to 1.1 eV too narrow, and can close."], "values": {"filled_shells": {"Ag 4d": {"electrons_per_atom": 9.7, "centre_eV": -4.04, "lower_mark_eV": -5.4, "upper_mark_eV": -2.0}, "Nb 4d": {"electrons_per_atom": 4.1, "centre_eV": null, "lower_mark_eV": null, "upper_mark_eV": -2.2}, "V 3d": {"electrons_per_atom": 3.8, "centre_eV": -3.15, "lower_mark_eV": -6.8, "upper_mark_eV": -1.9}, "S 3p": {"electrons_per_atom": 4.7, "centre_eV": -3.39, "lower_mark_eV": -5.5, "upper_mark_eV": -0.8}}, "shares_within_0.3_eV_of_the_valence_band_top_percent": {"S 3p": 68, "Ag 4d": 29, "the rest": 3}, "shares_within_0.3_eV_of_the_conduction_band_bottom_percent": {"V 3d": 71, "S 3p": 19, "Ag 4d": 5, "the rest": 4}, "shares_of_the_highest_filled_state_percent": {"S 3p": 69, "Ag 4d": 30, "the rest": 2}, "shares_of_the_lowest_empty_state_percent": {"V 3d": 81, "S 3p": 10, "Ag 4d": 5, "the rest": 4}}, "structure": {"cell": {"a": 5.951, "c": 29.722}, "sites": [["Ag", "1a", 0, 0, 0], ["Ag", "2f", 0.5, 0, 0.5], ["Ag", "2g", 0, 0, 0.2016], ["Ag", "2g", 0, 0, 0.4006], ["Ag", "4m", 0, 0.5, 0.1009], ["Ag", "4m", 0, 0.5, 0.3012], ["Nb", "2g", 0, 0, 0.101], ["V", "1c", 0, 0, 0.5], ["V", "2g", 0, 0, 0.3013], ["S", "4n", 0.2173, 0.2173, 0.2579], ["S", "4n", 0.2175, 0.2175, 0.4567], ["S", "4n", 0.2175, 0.2175, 0.6555], ["S", "4n", 0.2269, 0.2269, 0.0552], ["S", "4n", 0.2272, 0.2272, 0.8534]], "relaxed_in": "r²SCAN+rVV10", "starting_structure": "a guess, made by putting other elements into another crystal's structure, and relaxing or resizing it with learned potentials"}, "ground_state": {"method": "r²SCAN+rVV10", "program": "our DFT code", "energy_above_hull_meV_per_atom": 51, "magnetic_order": "none"}, "notes_on_the_results": {"notes": ["Part of Nb 4d lies far down, among the s bands, which pull its lower mark down to −9.0 eV, and can pull its centre too, which comes out at −3.74 eV, so neither is given as a value.", "Energies are from the valence-band top, and states are counted down to −12 eV, or −17 for Nb 4d, V 3d and S 3p. A shell may have gaps between its marks, so its centre is a mean and needn't be a level. Weight in a distant band can pull a mark far out, and the centre too."]}, "run_times": {"this_property": ["Our DFT code, r²SCAN+rVV10 single point with density of states (40 atoms, 75 k-points, 300-point k-mesh for the density of states): 4.8 min on 16 vCPUs (AMD EPYC)."]}}